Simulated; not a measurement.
{"reaction": "Sc(N(CH3)2)3 + AlCl3 → Sc(N(CH3)2)2Cl + Al(N(CH3)2)Cl2", "what": "Exchange of ligands in the gas: N(CH3)2 on Sc changes places with Cl on the Al of AlCl3.", "about": "One reaction of two uncharged molecules in the gas. The first is a precursor for atomic layer or chemical vapour deposition, a fragment of one or the product of its earlier exchanges, and the other a co-reactant, etchant, by-product or radical that it may meet. Such reactions run where doses overlap, and are only analogues of those on a surface. The reaction was listed by rule, so the same pair may react faster in another way, and its molecules may never have been made. Each is taken as a monomer, though some, such as BH3 and many of Al's, dimerise. Formulas show which atoms are joined, and no multiple bonds.", "method": {"program": "PySCF 2.15.1, in Gaussian basis sets with density fitting. Elements beyond Kr have scalar-relativistic core potentials, and lighter ones no relativity.", "search": "The learned potential OrbMol-v2 searched each molecule's shapes, conformers and spins. It sought the path from random guesses with the bonds half made, and by drawing the free molecules together, and followed each saddle down on both sides. Isomers of one complex are taken to interconvert freely.", "structures": "The lowest few forms of each molecule and the lowest path's saddles were relaxed in ωB97X-D3(BJ), in def2-TZVP with def2-SVP on C and H. So were that path's intermediates, and the reactants' complex and the deepest one where the potential binds them by over 34 kJ/mol, in one whole spin. That functional also gave the harmonic vibrations (by finite differences), the dipoles, the Mayer bond orders and the Hirshfeld charges, whose free atoms are spherical, spin-restricted Hartree–Fock ones.", "energies": "Single points on those structures in def2-TZVPD, with no counterpoise correction. ωB97M-V is the main method, and each molecule has the spin that is lowest in it. Open shells are unrestricted, and so is a singlet saddle, pair's complex or molecule with a partly filled d shell, where ωB97X-D3(BJ) finds that lower. Those states were tested for stability only in that functional, from which the others start. The d⁰ molecules of Cr, Ru and Os were tested too, unless a doubt says otherwise, but are taken as open shells only where all four functionals prefer that by 8 kJ/mol or more, since exact exchange favours it. Other singlet molecules are restricted and untested. r²SCAN has no exact exchange, and usually puts barriers too low. Spin–orbit coupling is left out, but for the levels of free O, OH and halogen atoms, which are from separate first-order PBE0 runs in our DFT code.", "thermal_terms": "Ideal gases at 1 bar, of rigid rotors with unscaled harmonic vibrations, each in one conformer. The entropy of modes under about 100 cm⁻¹ is damped by Grimme's formula. All the methods share these terms.", "rates": "Transition-state theory from the free reactants over each saddle, with Eckart's tunnelling. That is in series with their meeting, as hard spheres 5 Å across, and with the products' parting, by detailed balance with such a meeting (or for a single product, with its falling apart at kT/h). They're forward rates, in the limit of high pressure, with any complex in a steady state. An error of 10 kJ/mol changes one eightfold at 300 °C. The shared entropies' error can be tenfold too, and isn't in the spread."}, "known_errors": ["Against measurements on small molecules, ωB97M-V missed three of our five marks. Its reaction enthalpies are off by 7 kJ/mol on average (8%) in 27 cases with no transition metal, which passed, and by 20 (24%) in 14 with one, which missed. Its 16 rates of abstraction are off threefold on average, which passed. Its 12 other rates are off twentyfold, and their changes between like cases by 106%, which missed. The worst are its only two of transition metals: Ti(NMe2)4 with NH3 is ten million times too slow, for no known reason, and Fe(CO)4 with H2, which changes spin, 20,000 times too fast. Its 20 activation energies are off by 7 kJ/mol (42%), which missed. In that order CCSD(T), which lacks that Ti case, is off by 6%, 16%, elevenfold, eightfold and 21%. Four more cases have no calculated rate. Nearly all the rates are of silanes and germanes, and none is of Mo, W, Ru, Rh or Ir, nor of an exchange between centres, a silylation, an addition to an oxo or a transfer of O.", "In 47 random cases with a rate, most of them small, a separate search from other random starts gave one over ten times higher in 1 (2%), by 300,000 times, and over ten times lower in 2.", "DFT refines only the potential's lowest saddle for a stage, unless that fails. "], "molecules": {"Sc(N(CH3)2)3": {"spin": "singlet", "reacting_bonds": ["Sc–N 2.00 Å, order 0.88"], "charges_e": ["Sc +0.68"], "dipole_D": 0.02, "symmetry_number": 6}, "AlCl3": {"spin": "singlet", "reacting_bonds": ["Al–Cl 2.07 Å, order 1.27"], "charges_e": ["Al +0.54"], "dipole_D": 0.0, "symmetry_number": 6}, "Sc(N(CH3)2)2Cl": {"spin": "singlet", "reacting_bonds": ["Sc–Cl 2.35 Å, order 0.95"], "charges_e": ["Sc +0.68"], "dipole_D": 3.28, "symmetry_number": 2}, "Al(N(CH3)2)Cl2": {"spin": "singlet", "reacting_bonds": ["Al–N 1.75 Å, order 1.25"], "charges_e": ["Al +0.55"], "dipole_D": 2.37, "symmetry_number": 2}}, "reaction_enthalpy_at_298_K_kJ_mol": {"ωB97M-V": -78.5, "PW6B95-D3(BJ)": -78.7, "PBE0-D3(BJ)": -77.6, "r²SCAN-D4": -77.7, "range": "1.1 kJ/mol, 1% of their mean size", "signs": "agree"}, "of_which_zero_point_kJ_mol": 4.7, "reaction_entropy_at_298_K_J_mol_K": 10.0, "ωB97M-V_reaction_free_energy_at_1_bar_kJ_mol": {"100 °C": -82.3, "200 °C": -83.5, "300 °C": -84.6, "400 °C": -85.7}, "paths": [{"whole_spin": "singlet", "tries": 88, "path": "The lowest found. A lower one may exist.", "stages": [{"no_barrier": "On the potential the free reactants can fall together into an intermediate with both the old and the new bonds with no barrier. ωB97X-D3(BJ) single points at 21 places on that approach, from +4 to -320 kJ/mol over those molecules in their lowest spins, show none over 4 kJ/mol, though one between two of them wouldn't show, and that functional and basis tend to bind more than ωB97M-V does."}, {"no_barrier": "On the potential the free products can fall together into an intermediate with both the old and the new bonds with no barrier. ωB97X-D3(BJ) single points at 23 places on that approach, from +4 to -235 kJ/mol over those molecules in their lowest spins, show none over 4 kJ/mol, though one between two of them wouldn't show, and that functional and basis tend to bind more than ωB97M-V does."}], "lowest_complexes_found": [{"what": "the products' complex", "enthalpy_over_the_free_reactants_at_298_K_kJ_mol": {"ωB97M-V": -352.9, "PW6B95-D3(BJ)": -350.4, "PBE0-D3(BJ)": -349.9, "r²SCAN-D4": -343.8, "range": "9.1 kJ/mol, 3% of their mean size", "signs": "agree"}, "entropy_at_298_K_J_mol_K": -201.1, "parting": ["Sc–N 2.20 Å, order 0.49", "Al–Cl 4.78 Å, order 0.00"], "forming": ["Sc–Cl 2.34 Å, order 1.04", "Al–N 1.91 Å, order 0.71"], "other_bonds_between_the_two": ["N–Al 1.91 Å, order 0.71"], "charge_on_the_first_reactants_atoms_e": 0.33}, {"what": "an intermediate with both the old and the new bonds", "enthalpy_over_the_free_reactants_at_298_K_kJ_mol": {"ωB97M-V": -273.1, "PW6B95-D3(BJ)": -273.2, "PBE0-D3(BJ)": -272.2, "r²SCAN-D4": -268.5, "range": "4.7 kJ/mol, 2% of their mean size", "signs": "agree"}, "entropy_at_298_K_J_mol_K": -184.4, "parting": ["Sc–N 2.24 Å, order 0.42", "Al–Cl 2.25 Å, order 0.70"], "forming": ["Sc–Cl 2.54 Å, order 0.53", "Al–N 1.88 Å, order 0.76"], "charge_on_the_first_reactants_atoms_e": 0.14}]}], "rates": {"no_saddle": "The methods enter only by the reaction's free energy, so their agreement says nothing of the rate's error.", "°C": [100, 200, 300, 400], "log10_rate_constant_cm3_per_molecule_and_s": {"hard spheres": [-9.6, -9.5, -9.5, -9.5]}, "ωB97M-V_log10_chance_per_collision": [0.0, 0.0, 0.0, 0.0], "ωB97M-V_limited_at_300_°C_by": "the reactants' meeting, so this is only a ceiling, and the need to line up can make the real rate far lower"}, "doubts": ["Some of these results are doubtful; see the notes after them."], "notes_on_the_results": {"doubts": ["At 100 °C and 1 bar a complex's free energy in ωB97M-V is 195 kJ/mol under both the free reactants' and the products'. So once collisions have cooled it the pair can be held there, and the products may come far more slowly than this rate, which counts only free reactants."]}, "run_times": ["search over shapes, conformers and spins, with the learned potential OrbMol-v2 (28 atoms): 89 s on 16 vCPUs (AMD EPYC).", "ωB97X-D3(BJ) relaxations and vibrations, and single points in four functionals, in PySCF (28 atoms): 1,574 s on 16 vCPUs (AMD EPYC).", "search over shapes, conformers and spins, with the learned potential OrbMol-v2, 3 runs (4 to 20 atoms): 13 to 62 s each on 4 vCPUs (AMD EPYC).", "ωB97X-D3(BJ) relaxations and vibrations, and single points in four functionals, in PySCF (4 atoms): 68 s on 4 vCPUs (AMD EPYC).", "ωB97X-D3(BJ) relaxations and vibrations, and single points in four functionals, in PySCF, 2 runs (12 to 20 atoms): 352 to 1,165 s each on 8 vCPUs (AMD EPYC).", "search for a reaction's path, with the learned potential OrbMol-v2 (32 atoms): 1,609 s on 16 vCPUs (AMD EPYC).", "ωB97X-D3(BJ) single points along a path, in PySCF, 2 runs (32 atoms): 1,770 to 2,140 s each on 32 vCPUs (AMD EPYC).", "ωB97X-D3(BJ) relaxation of a complex, its vibrations, and single points in four functionals, in PySCF, 2 runs (32 atoms): 6,609 to 7,385 s each on 32 vCPUs (AMD EPYC)."]}